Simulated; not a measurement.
{"molecule": "Hf(CF3)4", "what": "How tetrakis(trifluoromethyl)hafnium ionises, takes up an electron and breaks into ions, in the gas", "formula": "C4F12Hf", "ligands": {"CF3": "trifluoromethyl"}, "about": "Each species is calculated as one molecule in vacuum, in its lowest form found. Molecules are chosen to fill series, and some have never been made.", "method": {"program": "PySCF 2.15.1, with density fitting. Our own code converges most of its orbitals, by direct minimisation, moves the atoms, and does some of its sums in a faster order.", "structures": "Relaxed in ωB97X-D3(BJ) and def2-TZVP (def2-SVP on C and H past 12 atoms), with core potentials beyond Kr, and with diffuse s and p functions for an anion. Differences of its forces gave the harmonic vibrations. Hirshfeld's charges and spins rest on spherical, spin-restricted Hartree–Fock atoms in their ground configurations, with fractional fillings.", "search": "A neutral's shapes, conformers and spins were searched with the learned potential OrbMol-v2, and then with DFT. Each ion was relaxed in its likely spins, first in def2-SVP, from the neutral's structure, from forms that the potential proposed and, with up to 8 atoms, from stretched and bent ones. It's the lowest form that any start reached, even if its bonds changed. Other isomers weren't searched for, and may lie lower."}, "no_result": "No intact minimum of Hf(CF3)4 was found: in ωB97X-D3(BJ) it relaxed to a form with a broken F–C bond (2.88 Å), a broken C–F bond (2.66 Å) and a broken C–F bond (2.83 Å).", "run_times": ["ωB97X-D3(BJ) relaxations of a neutral species, in PySCF, 2 runs (13 to 17 atoms): 605 to 3,135 s each on 16 vCPUs (AMD EPYC).", "search over shapes, conformers and spins, with the learned potential OrbMol-v2 (13 atoms): 31 s on 4 vCPUs (AMD EPYC).", "ωB97X-D3(BJ) relaxations of a neutral species, with its vibrations, and its single points in four functionals and with spin–orbit coupling, and its ions at that structure, its Hartree–Fock orbitals and its dipole in small fields, in PySCF (4 atoms): 141 s on 4 vCPUs (AMD EPYC).", "search over the ions' shapes, conformers and spins, with the learned potential OrbMol-v2 (4 atoms): 17 s on 4 vCPUs (AMD EPYC).", "ωB97X-D3(BJ) relaxations of a cation, with its vibrations, and its single points in four functionals and with spin–orbit coupling, in PySCF (4 atoms): 104 s on 4 vCPUs (AMD EPYC).", "ωB97X-D3(BJ) relaxations of an anion, with its vibrations, and its single points in four functionals and with spin–orbit coupling, in PySCF (4 atoms): 121 s on 4 vCPUs (AMD EPYC)."]}